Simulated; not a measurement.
{"property": "local vibrational modes of a defect", "host": "silicon", "formula": "Si", "defect": "S on a site of Si paired with Sb on a site of Si", "symbol": "S_Si–Sb_Si", "charge": "0", "space_group_of_the_host": "Fd-3m", "series": ["Local modes of S on a site of Si paired with another defect, in silicon", "Local modes of S_Si–Sb_Si in silicon, by charge", "Local modes of S_Si–Sb_Si(0) across hosts"], "method": "Every value is calculated by DFT, and not measured, in the plane-wave PAW program VASP 6.6.1, and is in the meta-GGA r²SCAN unless it's under another method's name. The cell has 216 sites, on the lattice of r²SCAN in our DFT code, with one mean-value k-point, a cutoff of 500 eV and the PAW files S_GW, Sb_GW and Si. Each run began with a rough one in PBEsol. The form and spin that it starts from were the lowest at this charge in HSE06, in a search of many sites, shapes and spins in our DFT code, on an earlier build, in which this charge is stable for some Fermi levels. That leaves out states whose carrier spreads into the host's bands. Such a search misses a lower form in about 4% of cases. r²SCAN relaxed that start, and moved the light atom (S#1) by ±0.02 Å along three axes. The other force constants began as the perfect supercell's in r²SCAN, with guessed springs for new bonds. Those that a local mode needs were then calculated, by further moves along it, until at least 95% of it lay along calculated moves. That analysis is by our own code. To compare methods, r²SCAN, the screened hybrid HSE06 and the GGAs PBEsol and RPBE were each set to relax the defect in a cell of 64 sites with one k-point, and to move one light atom there along its stiffest axis. All keep that one lattice. Each method's own would change its values. There is no dispersion term, spin–orbit coupling, temperature or zero-point expansion of the lattice.", "lab_check": "For modes of heavier atoms, r²SCAN passed a check against 45 measured lines in semiconductors, with none in an oxide. It found no mode for one. Its harmonic values of the rest were 2.0% off on average and 9% at worst, and its changes between defects in one host were 8% off, with the right sign in 269 of the 270 that were over 3%. HSE06 was about 2% off, and PBEsol and RPBE 3 to 4% too low. Over both H and heavier atoms, 45 isotope shifts were 4.6% off. Most of the measured lines were read in abstracts, reviews and tables, and no mode in a gap of the host's bands was among them.", "known_error": "In four defects in silicon, a 2×2×2 k-mesh changed the local modes in this cell by at most 1.3%. But it changed the two of H beside Pt by 6% and 25%, and H beside Ag didn't converge on it, so a defect with a deep level and a soft bond can be much further off. Harder PAW files at 950 eV changed 115 defects' modes by 0.5% on average and 7% at most. Moving every atom changed three defects' by at most 0.2%. A mode near a band's edge can count as local in one cell and not in another, and one can be missed if it's weakly localised, above all in a gap, or if it lies mostly on a displaced neighbour. Under 1,000 cm⁻¹ HSE06's values, which come from its forces, are now and then rough. ", "definitions": "A local mode here lies outside the perfect crystal's phonon bands (over 1% above their top, or in a gap and 2.5% clear of them), and has at least 30% of its kinetic energy on the light atoms and their neighbours. The defect's other atoms may have modes of their own, which are given apart, and only where they were calculated and lie over 2% above the bands. The point group is that of the atoms within about 3 Å of the defect, to 0.05 Å. Modes that it makes degenerate are given as one, at their mean, since the cell's shape and its k-points can split them, and can lower the point group too. Wavenumbers are harmonic unless they're called anharmonic, and are for each element's commonest isotope. Whether a mode shows in infrared absorption or Raman scattering isn't calculated. A light atom's force constants and own wavenumbers are with every other atom held, along its three principal axes, and aren't lines of a spectrum. Its quartiles are those of the wavenumbers among which its kinetic energy along that axis is shared once all atoms move. Inside the host's bands these are rough, since they rest mostly on the perfect crystal's force constants, and are no sharp lines. A small v is a vacancy.", "notes": ["In the search this charge was stable over less than 0.15 eV of Fermi levels in HSE06, so it may not occur in equilibrium.", "In r²SCAN an empty level lies only 0.24 eV above a filled one of the same spin, which can soften its modes too much."], "structure_in_r²SCAN": {"shape": "One S lies 0.97 Å from a 4-fold site of Si, with 3 Si at 2.31 Å. One Sb lies on a 4-fold site of Si, with 3 Si at 2.55 Å and 1 S at 3.18 Å. Those two atoms are 3.18 Å apart.", "point_group": "C3v", "atoms_Å": {"S#1": "0.000 0.000 0.000", "Si#2": "-0.906 1.920 0.905", "Si#3": "-0.907 -0.904 -1.924", "Si#4": "1.924 -0.905 0.908", "Sb#5": "1.837 1.836 -1.837"}, "largest_force_left_eV/Å": 0.006}, "electrons_in_r²SCAN": {"net_spin_μB": 1, "least_gap_within_one_spin_at_the_k_point_eV": 0.24, "energies_of_other_net_spins_above_it_unrelaxed_with_64_sites_eV": {"3 μB": 1.25}}, "top_of_the_host's_phonon_bands_in_r²SCAN": "519 cm⁻¹, from the force constants of a perfect cell of 216 sites.", "local_modes": "In r²SCAN none was found about S#1, whose motion is shared among the host's own modes, or only weakly localised.", "light_atoms_in_r²SCAN": [{"atom": "S#1", "neighbours_Å": {"Si#2": 2.307, "Si#3": 2.311, "Si#4": 2.312}, "principal_axes": [{"axis": "0.34 -0.81 -0.48", "force_constant_eV/Å²": 8.61, "own_wavenumber_cm⁻¹": 271, "quartiles_cm⁻¹": [180, 290, 320]}, {"axis": "0.74 -0.08 0.66", "force_constant_eV/Å²": 8.36, "own_wavenumber_cm⁻¹": 267, "quartiles_cm⁻¹": [180, 290, 310]}, {"axis": "-0.58 -0.58 0.58", "force_constant_eV/Å²": 3.89, "own_wavenumber_cm⁻¹": 182, "quartiles_cm⁻¹": [170, 190, 190]}]}], "own_wavenumber_of_S#1_along_its_stiffest_axis": {"by_method_with_64_sites_cm⁻¹": {"r²SCAN": 260, "HSE06": 271, "PBEsol": 256, "RPBE": 257, "r²SCAN on a shifted 2×2×2 k-mesh": 262}, "methods'_range_as_%_of_their_mean": 5.7}, "bonds_by_method_with_64_sites_Å": {"mean from S#1 to Si#2, Si#3 and Si#4": {"r²SCAN": 2.318, "HSE06": 2.314, "PBEsol": 2.323, "RPBE": 2.329, "r²SCAN on a shifted 2×2×2 k-mesh": 2.31}}, "host_crystal": {"primitive_cell_Å": ["0.0000 2.7221 -2.7221", "-2.7221 -2.7221 0.0000", "0.0000 2.7221 2.7221"], "supercell_matrices": {"216 sites": [[-3, -6, -3], [-3, 0, 3], [-3, 0, -3]], "64 sites": [[-2, -4, -2], [-2, 0, 2], [-2, 0, -2]]}}, "run_times": ["r²SCAN relaxation, force constants and local modes, in VASP, in the main cell (216 atoms): 3,837 s on 32 vCPUs (AMD EPYC).", "r²SCAN relaxation and displacements, in VASP, in the small cell (64 atoms): 569 s on 16 vCPUs (AMD EPYC).", "HSE06 relaxation and displacements, in VASP, in the small cell (64 atoms): 773 s on 32 vCPUs (AMD EPYC).", "PBEsol relaxation and displacements, in VASP, in the small cell (64 atoms): 201 s on 16 vCPUs (AMD EPYC).", "RPBE relaxation and displacements, in VASP, in the small cell (64 atoms): 265 s on 16 vCPUs (AMD EPYC).", "r²SCAN relaxation and displacements, in VASP, in the small cell, on a 2×2×2 k-mesh (64 atoms): 1,014 s on 16 vCPUs (Intel Xeon).", "r²SCAN single point at another spin, in VASP, in the small cell (64 atoms): 145 s on 16 vCPUs (AMD EPYC)."]}